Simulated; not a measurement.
{"material": "R-3m RbSmSe₂(10-14) on R-3m RbTmS₂(10-11)", "family": "junctions of semiconductors and insulators", "design": {"substrate": "RbTmS2", "film": "RbSmSe2", "fit": 1}, "method": "One abrupt interface between two stoichiometric slabs in vacuum, at 0 K, with the film strained to the substrate. Indices are on the axes of each space group's standard setting. Each crystal was relaxed beforehand in r²SCAN+rVV10 in VASP. The learned potential PET-MAD ranked its faces and endings, and with D3 chose the arrangement, and but for magnetic metals and some other magnets set the film's thinning and inner displacements and each slab's far face, which DFT holds as they are. r²SCAN+rVV10 in our DFT code (PAW, 480 eV, dipole correction) relaxed up to 6 Å on each side of the interface, and the same atoms of each slab alone, for up to three pairs of endings. The values are those of the pair with the highest work of separation less the cost of its two cuts, which is the potential's less what the bare slabs gain in DFT. Band edges are those of the unstrained bulk crystals in HSE06, plus any spin–orbit shift from r²SCAN in VASP, lined up by the atoms' potentials in each slab's middle, and followed to the interface along any field there.", "check_against_measurements": {"summary": "The valence offsets were compared with published measurements on 103 pairs, whatever face was measured, and the conduction offsets on 40, many of them derived from measured gaps. They were 0.91 and 0.93 eV off (root mean square). Half of the valence offsets were within 0.38 eV, but 19 missed by over 1 eV, and the worst by 3.9 eV. Sorted afterwards, those with a face that is said to be made neutral by a partly filled plane, or with a warning of a field, did no better than predicting no change, and those with a gap of over 6 eV were about 1.2 eV off. The work and the dipole are unchecked. About a fifth of the library was added after this comparison: most of its magnets, ordered alloys and semimetals, every crystal of over 24 atoms, and those with Pr, Nd or a noble gas.", "properties": {"valence offset": {"bar": "missed, with a mean error in a change of 0.92 eV, against a bar of 0.35 and 1.76 for predicting no change", "least_change_taken_as_resolved": "0.95 eV"}, "conduction offset": {"bar": "missed, with a mean error in a change of 0.70 eV, against a bar of 0.35 and 1.42 for predicting no change", "least_change_taken_as_resolved": "0.95 eV"}}}, "known_limit": "Where our DFT code holds a lanthanide's 4f shell in the core, it uses pslibrary's PAW files with an added f projector. That projector was set by agreement with VASP, so a repeat in VASP isn't wholly independent.", "warnings": ["The 4f electrons of Sm and Tm are held in the core, as for a trivalent atom, by pslibrary's PAW files with an added f projector that was set by agreement with VASP.", "Nothing tests how far the two crystals would react in time, or whether this interface could be grown. Other faces, endings or oxygen contents can give very different values."], "caution": "Some of these results are doubtful; see the notes after them.", "substrate": {"formula": "RbTmS2", "space_group": "R-3m", "lattice_lengths_A": [3.982, 3.982, 22.815], "face": "(10-11)", "cells_in_the_ending": 2, "outer_planes_before_relaxing": "Rb, S₂ at 0.8 Å, Tm₂ at 1.7 Å, S₂ at 2.6 Å", "on_the_relaxed_bare_face": "each element's outermost atom lies at a depth of 0.0 Å for Rb, 1.1 Å for S and 2.2 Å for Tm", "hse06_gap_eV": 3.18, "r2scan_rvv10_gap_without_spin_orbit_coupling_eV": 2.65, "spin_orbit_coupling_included": true, "bare_ionisation_energy_eV": 4.68, "bare_electron_affinity_eV": 1.49}, "film": {"formula": "RbSmSe2", "space_group": "R-3m", "lattice_lengths_A": [4.289, 4.289, 23.726], "face": "(10-14)", "cells_in_the_ending": 1, "outer_planes_before_relaxing": "RbSmSe, Se at 0.4 Å", "on_the_relaxed_bare_face": "each element's outermost atom lies at a depth of 0.0 Å for Rb, 0.0 Å for Se and 0.4 Å for Sm", "note": "The lattice lengths are the unstrained crystal's, and the bare levels the strained film's.", "hse06_gap_eV": 2.51, "r2scan_rvv10_gap_without_spin_orbit_coupling_eV": 2.19, "spin_orbit_coupling_included": true, "bare_ionisation_energy_eV": 4.89, "bare_electron_affinity_eV": 2.38}, "fit": "3 cells of RbSmSe₂(10-14) on 4 of RbTmS₂(10-11), with [20-2-1] along [2-31-1], in 122.5 Å² and 168 atoms; the film is strained by +4.4% and −2.2% in the plane and −0.2% along its normal", "values": {"valence_offset_eV": 0.52, "conduction_offset_eV": -0.15, "work_of_separation_J_per_m2": 0.32, "shortest_distance_across_A": 3.02, "interface_dipole_eV": 0.74, "alignment": "between types I and II, as the two conduction edges are nearly level"}, "standard_errors": {}, "definitions": {"valence_offset_eV": "The film's valence edge less the substrate's.", "conduction_offset_eV": "The film's conduction edge less the substrate's.", "work_of_separation_J_per_m2": "The energy to part the interface into two relaxed slabs, with the film still strained.", "shortest_distance_across_A": "The shortest distance between an atom of the substrate and one of the film.", "interface_dipole_eV": "How far joining raises the film's levels against the substrate's, from where a common vacuum level puts them."}, "search": ["the learned potential PET-MAD, with D3's dispersion, relaxed 32 placings, and has a work of separation of 0.35 J/m² for this one", "RbTmS₂(10-11) is made neutral by a partly filled outer plane, and ends, before relaxing and in 2 cells of its face, in Rb, S₂ at 0.8 Å, Tm₂ at 1.7 Å, S₂ at 2.6 Å", "RbSmSe₂ ends, before relaxing and in one cell of its face, in RbSmSe, Se at 0.4 Å", "the potential has no spin, and was given Y in place of Tm and Y in place of Sm"], "other_endings": [], "bonding": "shortest distance across 3.02 Å (Sm–S, the film's atom first); contacts within 1.17 times their covalent radii and 0.7 Å of both atoms' shortest: Sm–S 0.8 per nm² at 3.02 Å, Se–Tm 0.8 per nm² at 3.06 Å, Se–Rb 3.3 per nm² at 3.16–3.62 Å, Rb–S 3.3 per nm² at 3.34–3.64 Å, Rb–Rb 0.8 per nm² at 3.55 Å, Rb–Tm 0.8 per nm² at 4.10 Å", "structure": {"cell_A": [[-5.973, -7.691, 0.0], [9.954, -7.691, 0.0], [0.0, 0.0, 53.76]], "symbols": "Rb S S Tm Tm S S Rb Rb S S Tm Tm S S Rb Rb S S Tm Tm S S Rb Rb S S Tm Tm S S Rb Rb S S Tm Tm S S Rb Rb S S Tm Tm S S Rb Rb S S Tm Tm S S Rb Rb S S Tm Tm S S Rb Rb S S Tm Tm S S Rb Rb S S Tm Tm S S Rb Rb S S Tm Tm S S Rb Rb S S Tm Tm S S Rb Se Rb Sm Se Se Rb Sm Se Se Rb Sm Se Se Rb Sm Se Se Rb Sm Se Se Rb Sm Se Se Rb Sm Se Se Rb Sm Se Se Rb Sm Se Se Rb Sm Se Se Rb Sm Se Se Rb Sm Se Se Rb Sm Se Se Rb Sm Se Se Rb Sm Se Se Rb Sm Se Se Rb Sm Se Se Rb Sm Se", "substrate_atoms": 96, "positions_from_the_learned_potential_A": [[5.95, -10.58, 7.33], [7.94, -8.33, 8.37], [4.01, -8.27, 8.33], [3.97, -14.68, 9.44], [-1.98, -6.93, 9.48], [5.96, -12.82, 10.16], [0.02, -5.19, 10.22], [-1.94, -2.71, 10.92], [3.94, -10.38, 10.89], [0.01, -0.2, 11.93], [5.96, -7.89, 11.94], [-3.98, -6.16, 12.78], [0.0, -6.18, 12.79], [-1.99, -4.56, 13.75], [3.98, -12.25, 13.75], [-0.0, -2.06, 14.53], [5.97, -9.75, 14.53], [-3.98, -7.26, 15.32], [-0.0, -7.26, 15.32], [-1.99, -5.65, 16.24], [3.98, -13.34, 16.24], [0.0, -4.04, 17.16], [5.97, -11.73, 17.16], [3.98, -9.24, 17.94], [7.96, -9.24, 17.94], [-1.99, -6.74, 18.73], [3.98, -14.43, 18.73], [-0.0, -5.13, 19.65], [-3.98, -5.13, 19.65], [3.98, -11.22, 20.57], [-1.99, -3.53, 20.57], [5.97, -8.72, 21.35], [-0.0, -1.03, 21.35], [-0.0, -6.23, 22.14], [-3.98, -6.23, 22.14], [3.95, -12.3, 23.1], [-1.99, -4.63, 23.06], [5.98, -10.59, 23.93], [0.0, -2.9, 23.98], [8.01, -8.13, 24.92], [3.89, -8.13, 24.94], [3.98, -13.36, 25.67], [-1.96, -5.69, 25.64], [5.95, -11.63, 26.34], [-0.0, -3.9, 26.43], [-2.03, -2.65, 27.55], [4.08, -10.16, 27.53], [6.17, -7.73, 27.99], [-2.02, -10.58, 7.33], [-0.03, -8.33, 8.37], [-3.95, -8.27, 8.33], [1.98, -6.98, 9.44], [5.98, -6.93, 9.48], [3.97, -5.13, 10.16], [2.01, -12.88, 10.22], [0.05, -10.4, 10.92], [1.95, -2.69, 10.89], [2.0, -7.89, 11.93], [-2.0, -7.89, 11.94], [3.98, -6.16, 12.78], [7.97, -6.18, 12.79], [0.0, -12.25, 13.75], [1.99, -4.56, 13.75], [1.99, -9.75, 14.53], [-1.99, -9.75, 14.53], [3.98, -7.26, 15.32], [7.96, -7.26, 15.32], [5.97, -5.65, 16.24], [1.99, -5.65, 16.24], [1.99, -11.73, 17.16], [3.98, -4.04, 17.16], [1.99, -1.55, 17.94], [-0.0, -9.24, 17.94], [5.97, -6.74, 18.73], [1.99, -6.74, 18.73], [1.99, -12.83, 19.65], [3.98, -5.13, 19.65], [1.99, -3.53, 20.57], [0.0, -11.22, 20.57], [-1.99, -8.72, 21.35], [1.99, -8.72, 21.35], [7.96, -6.23, 22.14], [3.98, -6.23, 22.14], [2.0, -4.61, 23.08], [0.02, -12.28, 23.1], [-2.02, -10.57, 23.98], [2.0, -10.66, 24.05], [0.1, -8.13, 24.85], [-4.05, -8.13, 24.98], [1.99, -5.61, 25.67], [5.94, -5.64, 25.67], [4.0, -3.88, 26.43], [2.01, -11.66, 26.7], [0.0, -10.08, 27.36], [1.97, -2.66, 27.83], [-2.13, -7.8, 28.13], [0.58, -4.15, 46.41], [0.41, -7.77, 46.43], [3.37, -3.97, 45.96], [0.31, -11.33, 46.02], [3.46, -3.86, 43.21], [3.33, -7.44, 43.17], [0.4, -11.21, 43.15], [-0.05, -8.37, 42.98], [-2.93, -8.64, 40.23], [2.95, -4.54, 40.07], [-0.03, -8.38, 40.06], [2.87, -8.13, 39.9], [-0.01, -8.29, 37.09], [-0.1, -11.89, 36.93], [2.89, -8.04, 36.92], [2.47, -5.22, 36.76], [-0.41, -5.47, 34.05], [-0.51, -8.99, 33.9], [2.46, -5.18, 33.83], [5.39, -4.86, 33.75], [2.53, -5.2, 30.91], [2.22, -8.78, 29.9], [5.33, -4.77, 30.98], [-1.11, -9.68, 30.8], [7.22, -9.28, 46.41], [-2.91, -5.21, 46.43], [0.06, -1.4, 45.96], [-3.01, -8.76, 46.02], [0.14, -1.3, 43.21], [0.01, -4.88, 43.17], [-2.92, -8.65, 43.15], [-3.37, -5.81, 42.98], [3.7, -13.76, 40.23], [-0.37, -1.98, 40.07], [-3.35, -5.81, 40.06], [-0.45, -5.56, 39.9], [-3.33, -5.73, 37.09], [-3.42, -9.32, 36.93], [-0.43, -5.47, 36.92], [-0.85, -2.66, 36.76], [6.23, -10.62, 34.02], [-3.78, -6.48, 33.79], [-0.82, -2.61, 33.87], [2.02, -2.34, 33.67], [-0.84, -2.54, 31.04], [-0.82, -5.92, 30.84], [2.03, -2.32, 30.71], [-4.43, -7.11, 30.52], [3.9, -6.71, 46.41], [3.73, -10.34, 46.43], [6.69, -6.53, 45.96], [3.63, -13.89, 46.02], [6.78, -6.42, 43.21], [6.64, -10.01, 43.17], [3.72, -13.78, 43.15], [3.26, -10.94, 42.98], [0.38, -11.2, 40.23], [6.27, -7.1, 40.07], [3.28, -10.94, 40.06], [6.18, -10.69, 39.9], [3.31, -10.86, 37.09], [3.22, -14.45, 36.93], [6.21, -10.6, 36.92], [5.79, -7.78, 36.76], [2.88, -8.04, 34.02], [2.86, -11.48, 33.69], [5.74, -7.79, 33.88], [8.68, -7.36, 33.74], [5.76, -7.71, 31.11], [5.78, -11.13, 30.37], [8.73, -7.44, 30.99], [1.92, -12.67, 29.72]], "relaxed_positions_A": [[5.95, -10.58, 7.33], [7.94, -8.33, 8.37], [4.01, -8.27, 8.33], [3.97, -14.68, 9.44], [-1.98, -6.93, 9.48], [5.96, -12.82, 10.16], [0.02, -5.19, 10.22], [-1.94, -2.71, 10.92], [3.94, -10.38, 10.89], [0.01, -0.2, 11.93], [5.96, -7.89, 11.94], [-3.98, -6.16, 12.78], [0.0, -6.18, 12.79], [-1.99, -4.56, 13.75], [3.98, -12.25, 13.75], [0.0, -2.06, 14.53], [5.97, -9.75, 14.53], [-3.98, -7.26, 15.32], [0.0, -7.26, 15.32], [-1.99, -5.65, 16.24], [3.98, -13.34, 16.24], [0.0, -4.04, 17.16], [5.97, -11.73, 17.16], [3.98, -9.24, 17.94], [7.96, -9.24, 17.94], [-1.99, -6.74, 18.73], [3.98, -14.43, 18.73], [0.0, -5.13, 19.65], [-3.98, -5.13, 19.65], [3.98, -11.22, 20.57], [-1.99, -3.53, 20.57], [5.97, -8.72, 21.35], [0.0, -1.03, 21.35], [0.0, -6.23, 22.14], [-3.98, -6.23, 22.14], [3.95, -12.31, 23.07], [-1.99, -4.65, 23.02], [5.99, -10.64, 23.87], [0.0, -2.95, 23.92], [8.01, -8.15, 24.89], [3.88, -8.16, 24.88], [3.98, -13.35, 25.57], [-1.96, -5.69, 25.55], [5.96, -11.66, 26.23], [-0.01, -3.93, 26.32], [-2.03, -2.73, 27.44], [4.08, -10.23, 27.39], [6.16, -7.78, 27.9], [-2.02, -10.58, 7.33], [-0.03, -8.33, 8.37], [-3.95, -8.27, 8.33], [1.98, -6.98, 9.44], [5.98, -6.93, 9.48], [3.97, -5.13, 10.16], [2.01, -12.88, 10.22], [0.05, -10.4, 10.92], [1.95, -2.69, 10.89], [2.0, -7.89, 11.93], [-2.0, -7.89, 11.94], [3.98, -6.16, 12.78], [7.97, -6.18, 12.79], [0.0, -12.25, 13.75], [1.99, -4.56, 13.75], [1.99, -9.75, 14.53], [-1.99, -9.75, 14.53], [3.98, -7.26, 15.32], [7.96, -7.26, 15.32], [5.97, -5.65, 16.24], [1.99, -5.65, 16.24], [1.99, -11.73, 17.16], [3.98, -4.04, 17.16], [1.99, -1.55, 17.94], [0.0, -9.24, 17.94], [5.97, -6.74, 18.73], [1.99, -6.74, 18.73], [1.99, -12.83, 19.65], [3.98, -5.13, 19.65], [1.99, -3.53, 20.57], [0.0, -11.22, 20.57], [-1.99, -8.72, 21.35], [1.99, -8.72, 21.35], [7.96, -6.23, 22.14], [3.98, -6.23, 22.14], [2.0, -4.63, 23.04], [0.03, -12.3, 23.07], [-2.01, -10.63, 23.91], [2.0, -10.71, 23.99], [0.1, -8.15, 24.81], [-4.05, -8.15, 24.96], [1.98, -5.61, 25.57], [5.94, -5.65, 25.58], [4.0, -3.92, 26.31], [2.01, -11.7, 26.59], [-0.02, -10.18, 27.25], [1.99, -2.72, 27.67], [-2.08, -7.85, 28.06], [0.54, -4.23, 46.45], [0.37, -7.85, 46.47], [3.33, -4.04, 46.0], [0.26, -11.4, 46.07], [3.41, -3.94, 43.25], [3.28, -7.52, 43.21], [0.35, -11.29, 43.19], [-0.1, -8.45, 43.02], [-2.98, -8.71, 40.27], [2.91, -4.62, 40.11], [-0.08, -8.45, 40.11], [2.82, -8.2, 39.94], [-0.06, -8.37, 37.13], [-0.15, -11.96, 36.97], [2.84, -8.11, 36.96], [2.42, -5.3, 36.8], [-0.45, -5.54, 34.01], [-0.53, -9.02, 33.9], [2.44, -5.23, 33.83], [5.42, -4.86, 33.72], [2.53, -5.25, 30.83], [2.22, -8.92, 29.83], [5.34, -4.8, 30.91], [-1.06, -9.65, 30.75], [7.17, -9.35, 46.45], [-2.95, -5.29, 46.47], [0.01, -1.48, 46.0], [-3.06, -8.84, 46.07], [0.09, -1.37, 43.25], [-0.04, -4.95, 43.21], [-2.97, -8.73, 43.19], [-3.42, -5.89, 43.02], [3.66, -13.84, 40.27], [-0.41, -2.05, 40.11], [-3.4, -5.89, 40.11], [-0.5, -5.64, 39.94], [-3.38, -5.81, 37.13], [-3.46, -9.4, 36.97], [-0.48, -5.55, 36.96], [-0.9, -2.73, 36.8], [6.19, -10.7, 33.98], [-3.79, -6.5, 33.79], [-0.84, -2.65, 33.87], [2.05, -2.34, 33.66], [-0.85, -2.58, 30.96], [-0.82, -5.96, 30.79], [2.05, -2.33, 30.66], [-4.36, -7.09, 30.46], [3.85, -6.79, 46.45], [3.68, -10.41, 46.47], [6.65, -6.61, 46.0], [3.58, -13.97, 46.07], [6.73, -6.5, 43.25], [6.6, -10.08, 43.21], [3.67, -13.85, 43.19], [3.22, -11.01, 43.02], [0.34, -11.28, 40.27], [6.22, -7.18, 40.11], [3.24, -11.02, 40.11], [6.14, -10.77, 39.94], [3.26, -10.93, 37.13], [3.17, -14.53, 36.97], [6.16, -10.68, 36.96], [5.74, -7.86, 36.8], [2.84, -8.11, 33.99], [2.86, -11.51, 33.75], [5.72, -7.83, 33.87], [8.7, -7.36, 33.71], [5.75, -7.76, 31.03], [5.79, -11.15, 30.3], [8.75, -7.46, 30.91], [1.93, -12.72, 29.47]], "largest_force_eV_per_A": 0.043}, "notes_on_the_results": {"warnings": ["RbTmS₂'s bare levels, and so the dipole, are those of its partly filled plane, and may be far from a real surface's. So may the line-up, where the crystals hardly bond.", "In the slab of RbSmSe₂, the elements' potentials have shifted from the bulk's by amounts that differ by 0.56 eV, and their mean places its edges."]}, "run_times": ["structure search with the learned potential PET-MAD and D3 (168 atoms): 197 s on 16 vCPUs (AMD EPYC).", "r²SCAN+rVV10 potentials and edges of a bulk crystal in our DFT code, 2 runs (4 atoms): 5 to 6 s each on 16 vCPUs (AMD EPYC).", "HSE06 band edges of a bulk crystal in our DFT code, 2 runs (4 atoms): 21 to 45 s each on 16 vCPUs (AMD EPYC).", "r²SCAN+rVV10 relaxation of a slab in our DFT code, 3 runs (72 to 168 atoms): 131 to 836 s each on 16 vCPUs (Intel Xeon).", "r²SCAN+rVV10 single point of a slab in our DFT code, 3 runs (72 to 168 atoms): 51 to 234 s each on 16 vCPUs (Intel Xeon)."]}